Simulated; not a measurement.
{"property": "wetting of a surface by a metal: the energies of its first pseudomorphic layers", "metal": "Pd", "substrate": "Ta(110)", "series": ["Whole layers on Ta(110), by the metal", "Whole layers of Pd, by the substrate"], "slab": "The slab was cut from the bulk crystal, and its lowest 2 atoms are held. Its cell has 8 atoms.", "method": "Plane-wave PAW DFT, with a dipole correction, a 17×15 k-mesh and 0.15 eV of Gaussian smearing, from which the energies are extrapolated to none. r²SCAN+rVV10 (cutoff 450 eV) chose the structures. PBEsol (420 eV), rev-vdW-DF2 (420 eV) and RPBE (420 eV) relaxed those again wherever they give a value, with no wider search. Each of these has its own lattice constant. In the DFT code each final energy had a search for lower electronic states with collinear spins, which doesn't try every magnetic order. There is no spin–orbit, zero-point or thermal term, and no vibrations were calculated. The free atom is in each method's lowest state, which needn't be the real atom's.", "search": "Each layer has one atom in the face's smallest cell. It was relaxed from each deep hollow of the best stack so far. Each method then relaxed the best again from a shifted start with no symmetry, while the other places may be saddles. The buried layer began as the first, with its atom and the substrate's top one swapped. The face's smallest cell allows nothing with a longer period, such as a slightly denser or looser layer, a dislocation, a ripple, or an alloy or antiferromagnetic order within a layer, any of which could lie lower. The clean face is unreconstructed too, which favours wetting where the real one reconstructs.", "definitions": "A layer's energy is the best stack's with it less the best without it, for each atom, over the unstrained bulk metal. If the first is negative, a whole layer is lower than large islands on this bare surface, so the metal wets it in equilibrium. If it's positive, this pseudomorphic layer alone doesn't wet.", "known_errors": "This method missed our own mark against measurements. In r²SCAN+rVV10 the first layer's sign gave the observed growth in 29 of 35 pairs, and wrongly said 'wets' in 1 and 'does not wet' in 5, while guessing that metals alone are wetted gets 29. Most of the latter misses are cobalt's. Real growth needn't be in equilibrium, and no nitride or carbide was among those pairs. On twelve of their own faces, metals' layers, which should be zero, were within 0.04 eV of it (about 1% of their cohesive energies). The smallest cell can hold a layer that isn't stable. Growing a stack layer by layer can miss a lower one. ", "doubts": ["Bulk Pd is magnetic in r²SCAN+rVV10 and RPBE, which the real metal isn't."], "layers'_energies_over_the_bulk_metal_eV": {"layer 1": {"r²SCAN+rVV10": -1.14, "PBEsol": -1.09, "rev-vdW-DF2": -1.1, "RPBE": -1.2}, "layer 2": {"r²SCAN+rVV10": 0.33, "PBEsol": 0.33, "rev-vdW-DF2": 0.28, "RPBE": 0.26}, "layer 3": {"r²SCAN+rVV10": 0.17, "PBEsol": 0.19, "rev-vdW-DF2": 0.16, "RPBE": 0.13}}, "agreement_on_the_sign": {"layer 1": "all 4 methods agree", "layer 2": "all 4 methods agree", "layer 3": "all 4 methods agree"}, "first_layer's_change_of_the_surface_energy_J_per_m2": {"r²SCAN+rVV10": -2.38, "PBEsol": -2.3, "rev-vdW-DF2": -2.29, "RPBE": -2.43}, "first_layer's_binding_against_free_atoms_eV": {"r²SCAN+rVV10": 5.58, "PBEsol": 5.54, "rev-vdW-DF2": 5.13, "RPBE": 4.29}, "first_layer_buried_under_the_substrate's_top_layer_over_lying_on_it_eV": {"r²SCAN+rVV10": 0.99, "PBEsol": 0.9, "rev-vdW-DF2": 0.92, "RPBE": 1.04}, "free_atom's_unpaired_electrons": {"r²SCAN+rVV10": 0.0, "PBEsol": 0.0, "rev-vdW-DF2": 0.0, "RPBE": 0.0}, "bulk_metal_cohesive_energy_eV": {"r²SCAN+rVV10": 4.44, "PBEsol": 4.44, "rev-vdW-DF2": 4.02, "RPBE": 3.09}, "in_r²SCAN+rVV10": {"surface_cell_ang": [[2.853, 0.0], [1.902, 2.69]], "bulk_metal": "fcc, with a = 3.890 Å", "principal_strains_of_the_layers_percent": {"against its own fcc (111)": [19.7, -2.2], "against bcc (110) at the same volume per atom": [6.7, 6.7]}, "clean_slab": {"work_function_eV": 4.94}, "with 1 layer": {"neighbours_beneath_from_the_first_layer_up": ["2 Ta at 2.65 Å and 1 Ta at 2.87 Å"], "bader_charges_from_the_first_layer_up_e": [-0.51], "Hirshfeld_moments_from_the_first_layer_up_muB": [0.0], "top_layer's_d_band_centre_within_-10_to_8_eV_of_the_Fermi_level_eV": -2.5, "work_function_eV": 4.15, "atoms_ang": ["Ta 0.000 0.000 2.000", "Ta 0.951 1.345 4.329", "Ta 0.002 -0.001 6.642", "Ta 0.953 1.344 8.976", "Ta 0.002 -0.002 11.306", "Ta 0.957 1.340 13.639", "Ta 0.017 -0.012 15.963", "Ta 0.975 1.328 18.269", "Pd 2.192 2.485 20.323"]}, "with 2 layers": {"neighbours_beneath_from_the_first_layer_up": ["2 Ta at 2.65 Å and 1 Ta at 2.99 Å", "2 Pd at 2.73 Å and 1 Pd at 2.81 Å"], "bader_charges_from_the_first_layer_up_e": [-0.41, -0.09], "Hirshfeld_moments_from_the_first_layer_up_muB": [0.0, 0.0], "top_layer's_d_band_centre_within_-10_to_8_eV_of_the_Fermi_level_eV": -1.42, "work_function_eV": 5.39, "atoms_ang": ["Ta 0.000 0.000 2.000", "Ta 0.951 1.345 4.329", "Ta -0.001 0.001 6.643", "Ta 0.950 1.346 8.976", "Ta 0.001 -0.001 11.307", "Ta 0.953 1.344 13.640", "Ta -0.009 0.007 15.965", "Ta 0.919 1.368 18.245", "Pd 1.732 2.810 20.313", "Pd 3.082 3.873 22.436"]}, "with 3 layers": {"neighbours_beneath_from_the_first_layer_up": ["2 Ta at 2.66 Å and 1 Ta at 2.96 Å", "2 Pd at 2.74 Å and 1 Pd at 2.77 Å", "1 Pd at 2.64 Å, 1 Pd at 2.65 Å and 1 Pd at 2.85 Å"], "top_layer's_other_places_over_this_one_eV": {"2 Pd at 2.64 Å and 1 Pd at 2.87 Å, and straight above Ta at a depth of 8.52 Å": 0.0}, "bader_charges_from_the_first_layer_up_e": [-0.45, -0.01, -0.03], "Hirshfeld_moments_from_the_first_layer_up_muB": [0.03, 0.24, 0.31], "top_layer's_d_band_centre_within_-10_to_8_eV_of_the_Fermi_level_eV": -1.6, "work_function_eV": 5.0, "atoms_ang": ["Ta 0.000 0.000 2.000", "Ta 0.951 1.345 4.329", "Ta -0.001 0.001 6.643", "Ta 0.950 1.346 8.975", "Ta 0.000 0.000 11.305", "Ta 0.950 1.345 13.638", "Ta -0.015 0.011 15.971", "Ta 0.908 1.375 18.260", "Pd 1.679 2.847 20.333", "Pd 3.074 3.878 22.457", "Pd 4.308 5.023 24.497"]}, "with the buried layer": {"top_atoms_ang": ["Ta 0.952 1.344 13.644", "Ta 0.000 -0.001 15.917", "Pd 0.953 1.343 18.095", "Ta 1.899 2.692 20.230"]}}, "run_times": ["r²SCAN+rVV10 relaxation of a bulk metal in the DFT code, 2 runs (1 atoms): 9 to 12 s each on 8 vCPUs (AMD EPYC).", "r²SCAN+rVV10 relaxation of a clean slab (8 atoms): 150 s on 16 vCPUs (AMD EPYC).", "r²SCAN+rVV10 relaxation of whole layers, with the search for lower states, in the DFT code, 10 runs (9 to 11 atoms): 343 to 2,520 s each on 8 vCPUs (AMD EPYC).", "r²SCAN+rVV10 relaxation of whole layers from a shifted start, with no symmetry, in the DFT code, 4 runs (9 to 11 atoms): 82 to 546 s each on 8 vCPUs (AMD EPYC).", "PBEsol relaxation of a bulk metal in the DFT code, 2 runs (1 atoms): 7 to 8 s each on 8 vCPUs (AMD EPYC).", "PBEsol relaxation of a clean slab (8 atoms): 16 s on 16 vCPUs (AMD EPYC).", "PBEsol relaxation of whole layers, with the search for lower states, in the DFT code, 4 runs (9 to 11 atoms): 173 to 496 s each on 8 vCPUs (AMD EPYC).", "PBEsol relaxation of whole layers from a shifted start, with no symmetry, in the DFT code, 4 runs (9 to 11 atoms): 66 to 183 s each on 8 vCPUs (AMD EPYC).", "rev-vdW-DF2 relaxation of a bulk metal in the DFT code, 2 runs (1 atoms): 9 to 11 s each on 8 vCPUs (AMD EPYC).", "rev-vdW-DF2 relaxation of a clean slab (8 atoms): 24 s on 16 vCPUs (AMD EPYC).", "rev-vdW-DF2 relaxation of whole layers, with the search for lower states, in the DFT code, 4 runs (9 to 11 atoms): 225 to 690 s each on 8 vCPUs (AMD EPYC).", "rev-vdW-DF2 relaxation of whole layers from a shifted start, with no symmetry, in the DFT code, 4 runs (9 to 11 atoms): 90 to 191 s each on 8 vCPUs (AMD EPYC).", "RPBE relaxation of a bulk metal in the DFT code, 2 runs (1 atoms): 9 to 12 s each on 8 vCPUs (AMD EPYC).", "RPBE relaxation of a clean slab (8 atoms): 25 s on 16 vCPUs (AMD EPYC).", "RPBE relaxation of whole layers, with the search for lower states, in the DFT code, 4 runs (9 to 11 atoms): 182 to 541 s each on 8 vCPUs (AMD EPYC).", "RPBE relaxation of whole layers from a shifted start, with no symmetry, in the DFT code, 4 runs (9 to 11 atoms): 59 to 235 s each on 8 vCPUs (AMD EPYC).", "r²SCAN+rVV10 single point of a clean slab, with the search for lower states, in the DFT code (8 atoms): 138 s on 16 vCPUs (AMD EPYC).", "r²SCAN+rVV10 states of a free atom in the DFT code (1 atoms): 108 s on 8 vCPUs (AMD EPYC).", "PBEsol single point of a clean slab, with the search for lower states, in the DFT code (8 atoms): 59 s on 16 vCPUs (AMD EPYC).", "PBEsol states of a free atom in the DFT code (1 atoms): 14 s on 8 vCPUs (AMD EPYC).", "rev-vdW-DF2 single point of a clean slab, with the search for lower states, in the DFT code (8 atoms): 64 s on 16 vCPUs (AMD EPYC).", "rev-vdW-DF2 states of a free atom in the DFT code (1 atoms): 28 s on 8 vCPUs (AMD EPYC).", "RPBE single point of a clean slab, with the search for lower states, in the DFT code (8 atoms): 56 s on 16 vCPUs (AMD EPYC).", "RPBE states of a free atom in the DFT code (1 atoms): 18 s on 8 vCPUs (AMD EPYC)."]}